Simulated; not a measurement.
{"material": "Pnma GdGaO₃(001) on Fm-3m PrN(100)", "family": "junctions of semiconductors and insulators", "design": {"substrate": "PrN", "film": "GdGaO3", "fit": 1}, "method": "One abrupt interface between two stoichiometric slabs in vacuum, at 0 K, with the film strained to the substrate. Indices are on the axes of each space group's standard setting. Each crystal was relaxed beforehand in r²SCAN+rVV10 in VASP. The learned potential PET-MAD ranked its faces and endings, and with D3 chose the arrangement, and but for magnetic metals and some other magnets set the film's thinning and inner displacements and each slab's far face, which DFT holds as they are. r²SCAN+rVV10 in our DFT code (PAW, 480 eV, dipole correction) relaxed up to 6 Å on each side of the interface, and the same atoms of each slab alone, for up to three pairs of endings. The values are those of the pair with the highest work of separation less the cost of its two cuts, which is the potential's less what the bare slabs gain in DFT. Band edges are those of the unstrained bulk crystals in HSE06, plus any spin–orbit shift from r²SCAN in VASP, lined up by the atoms' potentials in each slab's middle, and followed to the interface along any field there.", "check_against_measurements": {"summary": "The valence offsets were compared with published measurements on 103 pairs, whatever face was measured, and the conduction offsets on 40, many of them derived from measured gaps. They were 0.91 and 0.93 eV off (root mean square). Half of the valence offsets were within 0.38 eV, but 19 missed by over 1 eV, and the worst by 3.9 eV. Sorted afterwards, those with a face that is said to be made neutral by a partly filled plane, or with a warning of a field, did no better than predicting no change, and those with a gap of over 6 eV were about 1.2 eV off. The work and the dipole are unchecked. About a fifth of the library was added after this comparison: most of its magnets, ordered alloys and semimetals, every crystal of over 24 atoms, and those with Pr, Nd or a noble gas.", "properties": {"valence offset": {"bar": "missed, with a mean error in a change of 0.92 eV, against a bar of 0.35 and 1.76 for predicting no change", "least_change_taken_as_resolved": "0.95 eV"}, "conduction offset": {"bar": "missed, with a mean error in a change of 0.70 eV, against a bar of 0.35 and 1.42 for predicting no change", "least_change_taken_as_resolved": "0.95 eV"}}}, "known_limit": "Where our DFT code holds a lanthanide's 4f shell in the core, it uses pslibrary's PAW files with an added f projector. That projector was set by agreement with VASP, so a repeat in VASP isn't wholly independent.", "warnings": ["The 4f electrons of Pr and Gd are held in the core, as for a trivalent atom, by pslibrary's PAW files with an added f projector that was set by agreement with VASP.", "In real PrN, 4f levels can lie inside this gap, which may then be narrower, and neither code has them.", "Nothing tests how far the two crystals would react in time, or whether this interface could be grown. Other faces, endings or oxygen contents can give very different values."], "caution": "Some of these results are doubtful; see the notes after them.", "substrate": {"formula": "PrN", "space_group": "Fm-3m", "lattice_lengths_A": [5.202, 5.202, 5.202], "face": "(100)", "cells_in_the_ending": 1, "outer_planes_before_relaxing": "PrN, PrN at 2.6 Å", "on_the_relaxed_bare_face": "each element's outermost atom lies at a depth of 0.0 Å for Pr and 0.1 Å for N", "hse06_gap_eV": 0.42, "r2scan_rvv10_gap_without_spin_orbit_coupling_eV": 0.06, "spin_orbit_coupling_included": true, "bare_ionisation_energy_eV": 3.54, "bare_electron_affinity_eV": 3.13}, "film": {"formula": "GdGaO3", "space_group": "Pnma", "lattice_lengths_A": [5.528, 7.578, 5.285], "face": "(001)", "cells_in_the_ending": 1, "outer_planes_before_relaxing": "O₂, O at 0.5 Å, Gd₂Ga₂ at 1.0 Å, O at 1.6 Å", "on_the_relaxed_bare_face": "each element's outermost atom lies at a depth of 0.0 Å for O, 0.5 Å for Gd and 0.9 Å for Ga", "note": "The lattice lengths are the unstrained crystal's, and the bare levels the strained film's.", "hse06_gap_eV": 5.82, "r2scan_rvv10_gap_without_spin_orbit_coupling_eV": 4.77, "spin_orbit_coupling_included": true, "bare_ionisation_energy_eV": 7.07, "bare_electron_affinity_eV": 1.25}, "fit": "2 cells of GdGaO₃(001) on 6 of PrN(100), with [010] along [011], in 81.2 Å² and 248 atoms; the film is strained by −0.2% and −2.9% in the plane and +1.4% along its normal", "values": {"valence_offset_eV": -3.34, "conduction_offset_eV": 2.07, "work_of_separation_J_per_m2": 1.0, "shortest_distance_across_A": 2.33, "interface_dipole_eV": 0.19, "alignment": "straddling (type I), with the lower conduction edge in PrN and the higher valence edge in PrN"}, "standard_errors": {}, "definitions": {"valence_offset_eV": "The film's valence edge less the substrate's.", "conduction_offset_eV": "The film's conduction edge less the substrate's.", "work_of_separation_J_per_m2": "The energy to part the interface into two relaxed slabs, with the film still strained.", "shortest_distance_across_A": "The shortest distance between an atom of the substrate and one of the film.", "interface_dipole_eV": "How far joining raises the film's levels against the substrate's, from where a common vacuum level puts them."}, "search": ["the learned potential PET-MAD, with D3's dispersion, relaxed 32 placings, and has a work of separation of 1.17 J/m² for this one", "PrN ends, before relaxing and in one cell of its face, in PrN, PrN at 2.6 Å", "GdGaO₃ ends, before relaxing and in one cell of its face, in O₂, O at 0.5 Å, Gd₂Ga₂ at 1.0 Å, O at 1.6 Å", "the potential has no spin, and was given La in place of Pr and Y in place of Gd"], "other_endings": [], "bonding": "shortest distance across 2.33 Å (Gd–N, the film's atom first); contacts within 1.17 times their covalent radii and 0.7 Å of both atoms' shortest: Gd–N 1.2 per nm² at 2.33 Å, O–Pr 4.9 per nm² at 2.45–2.58 Å, Ga–Pr 2.5 per nm² at 3.55 Å", "structure": {"cell_A": [[7.357, 0.0, 0.0], [0.0, 11.036, 0.0], [0.0, 0.0, 56.0]], "symbols": "Pr N Pr N Pr N Pr N Pr N Pr N Pr N Pr N Pr N Pr N Pr N Pr N Pr N Pr N Pr N Pr N Pr N Pr N Pr N Pr N Pr N Pr N Pr N Pr N Pr N Pr N Pr N Pr N Pr N Pr N Pr N Pr N Pr N Pr N Pr N Pr N Pr N Pr N Pr N Pr N Pr N Pr N Pr N Pr N Pr N Pr N Pr N Pr N Pr N Pr N Pr N Pr N Pr N Pr N O O O Gd Ga Ga Gd O O O O O O Gd Ga Ga Gd O O O O O O Gd Ga Ga Gd O O O O O O Gd Ga Ga Gd O O O O O O Gd Ga Ga Gd O O O O O O Gd Ga Ga Gd O O O O O O Gd Ga Ga Gd O O O O O O Gd Ga Ga Gd O O O O O O Gd Ga Ga Gd O O O O O O Gd Ga Ga Gd O O O O O O Gd Ga Ga Gd O O O O O O Gd Ga Ga Gd O O O O O O Gd Ga Ga Gd O O O O O O Gd Ga Ga Gd O O O", "substrate_atoms": 108, "positions_from_the_learned_potential_A": [[0.0, 0.0, 7.49], [1.84, 1.83, 7.6], [1.84, 1.84, 10.06], [7.35, 0.0, 9.97], [3.68, 3.68, 12.69], [1.84, 1.84, 12.69], [1.84, 1.84, 15.29], [-0.0, 3.68, 15.29], [0.0, 0.0, 17.89], [1.84, 1.84, 17.89], [1.84, 1.84, 20.49], [3.68, -0.0, 20.49], [0.0, 0.0, 23.1], [1.84, 1.84, 23.1], [1.84, 1.83, 25.73], [0.01, 11.01, 25.79], [0.01, 0.05, 28.45], [1.84, 1.93, 28.13], [0.0, 3.68, 7.49], [1.84, 5.51, 7.6], [1.84, 5.52, 10.06], [7.35, 3.68, 9.97], [3.68, 7.36, 12.69], [1.84, 5.52, 12.69], [1.84, 5.52, 15.29], [-0.0, 7.36, 15.29], [-0.0, 3.68, 17.89], [1.84, 5.52, 17.89], [1.84, 5.52, 20.49], [3.68, 3.68, 20.49], [-0.0, 3.68, 23.1], [1.84, 5.52, 23.1], [1.84, 5.5, 25.66], [7.32, 3.66, 25.68], [0.02, 3.74, 28.31], [1.84, 5.44, 28.0], [0.0, 7.36, 7.49], [1.84, 9.19, 7.6], [1.84, 9.2, 10.06], [7.35, 7.36, 9.97], [3.68, 11.04, 12.69], [1.84, 9.2, 12.69], [1.84, 9.2, 15.29], [-0.0, 11.04, 15.29], [-0.0, 7.36, 17.89], [1.84, 9.2, 17.89], [1.84, 9.2, 20.49], [3.68, 7.36, 20.49], [-0.0, 7.36, 23.1], [1.84, 9.2, 23.1], [1.84, 9.22, 25.75], [0.04, 7.4, 25.78], [7.35, 7.26, 28.28], [1.84, 9.21, 28.65], [3.68, 0.0, 7.49], [5.51, 1.83, 7.6], [5.52, 1.84, 10.06], [3.68, 0.0, 9.97], [7.36, 3.68, 12.69], [5.52, 1.84, 12.69], [5.52, 1.84, 15.29], [3.68, 3.68, 15.29], [3.68, -0.0, 17.89], [5.52, 1.84, 17.89], [5.52, 1.84, 20.49], [7.36, -0.0, 20.49], [3.68, -0.0, 23.1], [5.52, 1.84, 23.1], [5.52, 1.84, 25.76], [3.67, 11.01, 25.79], [3.68, 0.04, 28.44], [5.52, 1.9, 28.32], [3.68, 3.68, 7.49], [5.51, 5.51, 7.6], [5.52, 5.52, 10.06], [3.68, 3.68, 9.97], [7.36, 7.36, 12.69], [5.52, 5.52, 12.69], [5.52, 5.52, 15.29], [3.68, 7.36, 15.29], [3.68, 3.68, 17.89], [5.52, 5.52, 17.89], [5.52, 5.52, 20.49], [7.36, 3.68, 20.49], [3.68, 3.68, 23.1], [5.52, 5.52, 23.1], [5.52, 5.49, 25.68], [3.71, 3.66, 25.68], [3.66, 3.74, 28.31], [5.52, 5.61, 28.04], [3.68, 7.36, 7.49], [5.51, 9.19, 7.6], [5.52, 9.2, 10.06], [3.68, 7.36, 9.97], [7.36, 11.04, 12.69], [5.52, 9.2, 12.69], [5.52, 9.2, 15.29], [3.68, 11.04, 15.29], [3.68, 7.36, 17.89], [5.52, 9.2, 17.89], [5.52, 9.2, 20.49], [7.36, 7.36, 20.49], [3.68, 7.36, 23.1], [5.52, 9.2, 23.1], [5.52, 9.21, 25.8], [3.64, 7.4, 25.78], [3.69, 7.26, 28.28], [5.52, 9.03, 28.24], [3.52, 8.45, 48.51], [0.15, 8.45, 48.51], [5.51, 6.63, 48.18], [1.84, 9.53, 47.69], [7.31, 6.77, 47.61], [3.71, 6.77, 47.61], [5.51, 9.07, 47.69], [1.83, 0.76, 47.47], [4.03, 10.48, 46.59], [6.99, 10.49, 46.58], [4.01, 7.64, 45.93], [7.0, 7.65, 45.94], [1.83, 9.11, 45.54], [5.51, 0.68, 45.08], [7.34, 9.34, 44.99], [3.68, 9.34, 44.98], [1.83, 6.91, 44.9], [5.51, 9.53, 44.41], [3.26, 10.99, 43.92], [0.41, 10.96, 43.91], [3.28, 8.25, 43.37], [0.37, 8.2, 43.38], [5.51, 6.74, 42.87], [1.83, 9.67, 42.39], [0.0, 6.55, 42.32], [3.68, 6.56, 42.31], [5.53, 8.96, 42.24], [1.85, 0.85, 41.76], [4.08, 10.38, 41.26], [6.98, 10.43, 41.25], [4.08, 7.62, 40.69], [6.99, 7.67, 40.7], [1.85, 9.13, 40.19], [5.53, 0.68, 39.71], [0.0, 9.31, 39.64], [3.68, 9.32, 39.64], [1.83, 6.91, 39.56], [5.51, 9.5, 39.08], [3.28, 11.01, 38.58], [0.38, 10.96, 38.57], [3.28, 8.25, 38.01], [0.37, 8.2, 38.02], [5.51, 6.74, 37.51], [1.83, 9.67, 37.03], [0.0, 6.55, 36.96], [3.68, 6.56, 36.95], [5.53, 8.96, 36.88], [1.85, 0.85, 36.4], [4.08, 10.38, 35.93], [6.97, 10.38, 35.93], [4.06, 7.63, 35.28], [6.99, 7.63, 35.29], [1.84, 9.11, 34.82], [5.52, 0.64, 34.43], [0.03, 9.31, 34.22], [3.66, 9.31, 34.23], [1.85, 6.95, 34.23], [5.53, 9.47, 33.68], [3.42, 0.04, 33.48], [0.27, 0.04, 33.48], [3.35, 8.18, 32.55], [0.34, 8.18, 32.55], [5.52, 6.74, 31.81], [1.84, 9.28, 30.99], [0.06, 6.39, 31.64], [3.63, 6.39, 31.64], [5.52, 9.05, 31.51], [1.84, 0.77, 31.12], [3.92, 10.31, 30.75], [7.12, 10.31, 30.75], [3.52, 2.93, 48.51], [0.15, 2.93, 48.51], [5.51, 1.12, 48.18], [1.84, 4.02, 47.69], [7.31, 1.25, 47.61], [3.71, 1.25, 47.61], [5.51, 3.55, 47.69], [1.83, 6.28, 47.47], [4.03, 4.97, 46.59], [6.99, 4.97, 46.58], [4.01, 2.13, 45.93], [7.0, 2.13, 45.94], [1.83, 3.59, 45.54], [5.51, 6.2, 45.08], [7.34, 3.82, 44.99], [3.68, 3.83, 44.98], [1.83, 1.39, 44.9], [5.51, 4.01, 44.41], [3.26, 5.47, 43.92], [0.41, 5.45, 43.91], [3.28, 2.73, 43.37], [0.37, 2.68, 43.38], [5.51, 1.22, 42.87], [1.83, 4.15, 42.39], [0.0, 1.04, 42.32], [3.68, 1.04, 42.31], [5.53, 3.44, 42.24], [1.85, 6.37, 41.76], [4.08, 4.86, 41.26], [6.98, 4.91, 41.25], [4.08, 2.1, 40.69], [6.99, 2.15, 40.7], [1.85, 3.61, 40.19], [5.53, 6.2, 39.71], [0.0, 3.8, 39.64], [3.68, 3.8, 39.64], [1.83, 1.39, 39.56], [5.51, 3.98, 39.08], [3.28, 5.49, 38.58], [0.38, 5.44, 38.57], [3.28, 2.73, 38.01], [0.37, 2.68, 38.02], [5.51, 1.22, 37.51], [1.83, 4.15, 37.03], [0.0, 1.04, 36.96], [3.68, 1.04, 36.95], [5.53, 3.44, 36.88], [1.85, 6.37, 36.4], [4.1, 4.91, 35.87], [6.95, 4.91, 35.87], [4.1, 2.17, 35.35], [6.95, 2.17, 35.36], [1.84, 3.61, 34.83], [5.52, 6.24, 34.36], [7.35, 3.78, 34.31], [3.7, 3.78, 34.31], [1.85, 1.39, 34.26], [5.53, 4.06, 33.69], [3.27, 5.46, 33.26], [0.43, 5.46, 33.26], [3.31, 2.65, 32.66], [0.37, 2.65, 32.67], [5.52, 1.29, 32.0], [1.84, 4.1, 31.76], [0.08, 0.83, 31.8], [3.61, 0.84, 31.8], [5.52, 3.49, 31.59], [1.84, 6.67, 30.91], [3.8, 4.64, 30.71], [7.24, 4.64, 30.71]], "relaxed_positions_A": [[0.0, 0.0, 7.49], [1.84, 1.83, 7.6], [1.84, 1.84, 10.06], [7.35, 0.0, 9.97], [3.68, 3.68, 12.69], [1.84, 1.84, 12.69], [1.84, 1.84, 15.29], [0.0, 3.68, 15.29], [0.0, 0.0, 17.89], [1.84, 1.84, 17.89], [1.84, 1.84, 20.49], [3.68, 0.0, 20.49], [0.0, 0.0, 23.1], [1.84, 1.84, 23.1], [1.84, 1.84, 25.73], [0.01, 11.01, 25.78], [-0.01, 0.05, 28.39], [1.84, 1.93, 28.15], [0.0, 3.68, 7.49], [1.84, 5.51, 7.6], [1.84, 5.52, 10.06], [7.35, 3.68, 9.97], [3.68, 7.36, 12.69], [1.84, 5.52, 12.69], [1.84, 5.52, 15.29], [0.0, 7.36, 15.29], [0.0, 3.68, 17.89], [1.84, 5.52, 17.89], [1.84, 5.52, 20.49], [3.68, 3.68, 20.49], [0.0, 3.68, 23.1], [1.84, 5.52, 23.1], [1.84, 5.51, 25.65], [7.33, 3.66, 25.68], [0.03, 3.75, 28.26], [1.84, 5.45, 28.01], [0.0, 7.36, 7.49], [1.84, 9.19, 7.6], [1.84, 9.2, 10.06], [7.35, 7.36, 9.97], [3.68, 11.04, 12.69], [1.84, 9.2, 12.69], [1.84, 9.2, 15.29], [0.0, 11.04, 15.29], [0.0, 7.36, 17.89], [1.84, 9.2, 17.89], [1.84, 9.2, 20.49], [3.68, 7.36, 20.49], [0.0, 7.36, 23.1], [1.84, 9.2, 23.1], [1.84, 9.23, 25.71], [0.03, 7.39, 25.77], [7.34, 7.27, 28.2], [1.84, 9.19, 28.61], [3.68, 0.0, 7.49], [5.51, 1.83, 7.6], [5.52, 1.84, 10.06], [3.68, 0.0, 9.97], [7.36, 3.68, 12.69], [5.52, 1.84, 12.69], [5.52, 1.84, 15.29], [3.68, 3.68, 15.29], [3.68, 0.0, 17.89], [5.52, 1.84, 17.89], [5.52, 1.84, 20.49], [7.36, 0.0, 20.49], [3.68, 0.0, 23.1], [5.52, 1.84, 23.1], [5.52, 1.85, 25.74], [3.67, 11.01, 25.78], [3.68, 0.05, 28.39], [5.52, 1.9, 28.32], [3.68, 3.68, 7.49], [5.51, 5.51, 7.6], [5.52, 5.52, 10.06], [3.68, 3.68, 9.97], [7.36, 7.36, 12.69], [5.52, 5.52, 12.69], [5.52, 5.52, 15.29], [3.68, 7.36, 15.29], [3.68, 3.68, 17.89], [5.52, 5.52, 17.89], [5.52, 5.52, 20.49], [7.36, 3.68, 20.49], [3.68, 3.68, 23.1], [5.52, 5.52, 23.1], [5.52, 5.48, 25.66], [3.71, 3.66, 25.68], [3.65, 3.75, 28.26], [5.52, 5.61, 28.03], [3.68, 7.36, 7.49], [5.51, 9.19, 7.6], [5.52, 9.2, 10.06], [3.68, 7.36, 9.97], [7.36, 11.04, 12.69], [5.52, 9.2, 12.69], [5.52, 9.2, 15.29], [3.68, 11.04, 15.29], [3.68, 7.36, 17.89], [5.52, 9.2, 17.89], [5.52, 9.2, 20.49], [7.36, 7.36, 20.49], [3.68, 7.36, 23.1], [5.52, 9.2, 23.1], [5.52, 9.23, 25.76], [3.65, 7.39, 25.77], [3.7, 7.27, 28.2], [5.52, 9.08, 28.24], [3.52, 8.43, 48.51], [0.15, 8.43, 48.51], [5.51, 6.62, 48.18], [1.83, 9.52, 47.69], [7.31, 6.75, 47.61], [3.71, 6.75, 47.61], [5.51, 9.05, 47.69], [1.83, 0.75, 47.47], [4.03, 10.47, 46.59], [6.99, 10.47, 46.58], [4.01, 7.63, 45.93], [7.0, 7.63, 45.93], [1.83, 9.09, 45.54], [5.51, 0.66, 45.08], [7.34, 9.32, 44.99], [3.68, 9.33, 44.98], [1.83, 6.89, 44.9], [5.51, 9.51, 44.41], [3.26, 10.97, 43.92], [0.41, 10.95, 43.91], [3.27, 8.23, 43.37], [0.37, 8.19, 43.38], [5.51, 6.73, 42.87], [1.83, 9.65, 42.39], [-0.0, 6.54, 42.32], [3.68, 6.54, 42.31], [5.53, 8.94, 42.24], [1.85, 0.83, 41.76], [4.08, 10.37, 41.26], [6.98, 10.41, 41.25], [4.08, 7.61, 40.69], [6.98, 7.65, 40.7], [1.85, 9.11, 40.19], [5.53, 0.67, 39.71], [-0.0, 9.3, 39.64], [3.68, 9.3, 39.64], [1.83, 6.89, 39.56], [5.51, 9.48, 39.08], [3.28, 10.99, 38.58], [0.37, 10.94, 38.57], [3.27, 8.23, 38.01], [0.37, 8.19, 38.02], [5.51, 6.73, 37.51], [1.83, 9.65, 37.03], [-0.0, 6.54, 36.95], [3.68, 6.54, 36.95], [5.53, 8.94, 36.88], [1.85, 0.83, 36.4], [4.06, 10.38, 35.93], [6.98, 10.39, 35.93], [4.04, 7.64, 35.31], [7.0, 7.64, 35.32], [1.84, 9.11, 34.8], [5.52, 0.64, 34.41], [0.03, 9.28, 34.21], [3.66, 9.29, 34.22], [1.84, 6.92, 34.19], [5.52, 9.41, 33.71], [3.43, -0.01, 33.45], [0.25, -0.01, 33.45], [3.36, 8.15, 32.55], [0.33, 8.15, 32.55], [5.52, 6.72, 31.82], [1.84, 9.3, 30.94], [0.04, 6.36, 31.63], [3.64, 6.36, 31.63], [5.52, 9.05, 31.47], [1.84, 0.77, 31.16], [3.91, 10.32, 30.71], [7.13, 10.32, 30.72], [3.52, 2.91, 48.51], [0.15, 2.92, 48.51], [5.51, 1.1, 48.18], [1.83, 4.0, 47.69], [7.31, 1.23, 47.61], [3.71, 1.23, 47.61], [5.51, 3.53, 47.69], [1.83, 6.27, 47.47], [4.03, 4.95, 46.59], [6.99, 4.95, 46.58], [4.01, 2.11, 45.93], [7.0, 2.11, 45.93], [1.83, 3.57, 45.54], [5.51, 6.18, 45.08], [7.34, 3.81, 44.99], [3.68, 3.81, 44.98], [1.83, 1.37, 44.9], [5.51, 3.99, 44.41], [3.26, 5.45, 43.92], [0.41, 5.43, 43.91], [3.27, 2.71, 43.37], [0.37, 2.67, 43.38], [5.51, 1.21, 42.87], [1.83, 4.14, 42.39], [-0.0, 1.02, 42.32], [3.68, 1.02, 42.31], [5.53, 3.43, 42.24], [1.85, 6.35, 41.76], [4.08, 4.85, 41.26], [6.98, 4.89, 41.25], [4.08, 2.09, 40.69], [6.98, 2.13, 40.7], [1.85, 3.59, 40.19], [5.53, 6.18, 39.71], [-0.0, 3.78, 39.64], [3.68, 3.78, 39.64], [1.83, 1.38, 39.56], [5.51, 3.96, 39.08], [3.28, 5.47, 38.58], [0.37, 5.43, 38.57], [3.27, 2.71, 38.01], [0.37, 2.67, 38.02], [5.51, 1.21, 37.51], [1.83, 4.14, 37.03], [-0.0, 1.02, 36.95], [3.68, 1.02, 36.95], [5.53, 3.43, 36.88], [1.85, 6.35, 36.4], [4.08, 4.91, 35.87], [6.97, 4.91, 35.87], [4.07, 2.17, 35.37], [6.97, 2.17, 35.37], [1.84, 3.62, 34.8], [5.52, 6.25, 34.31], [7.35, 3.77, 34.29], [3.69, 3.77, 34.3], [1.84, 1.37, 34.23], [5.52, 4.0, 33.71], [3.3, 5.42, 33.25], [0.39, 5.42, 33.25], [3.33, 2.62, 32.66], [0.36, 2.62, 32.66], [5.52, 1.24, 32.01], [1.84, 4.08, 31.68], [0.07, 0.82, 31.79], [3.62, 0.82, 31.79], [5.52, 3.47, 31.55], [1.84, 6.59, 30.98], [3.82, 4.66, 30.67], [7.22, 4.65, 30.67]], "largest_force_eV_per_A": 0.067}, "notes_on_the_results": {"warnings": ["r²SCAN all but closes PrN's gap, so its edges are less sure."]}, "run_times": ["structure search with the learned potential PET-MAD and D3 (248 atoms): 385 s on 16 vCPUs (AMD EPYC).", "r²SCAN+rVV10 potentials and edges of a bulk crystal in our DFT code (2 atoms): 4 s on 16 vCPUs (AMD EPYC).", "HSE06 band edges of a bulk crystal in our DFT code (2 atoms): 28 s on 16 vCPUs (AMD EPYC).", "r²SCAN+rVV10 potentials and edges of a bulk crystal in our DFT code (20 atoms): 6 s on 16 vCPUs (AMD EPYC).", "HSE06 band edges of a bulk crystal in our DFT code (20 atoms): 21 s on 60 vCPUs (AMD EPYC).", "r²SCAN+rVV10 relaxation of a slab in our DFT code, 4 runs (140 to 248 atoms): 485 to 4,583 s each on 16 vCPUs (AMD EPYC, Intel Xeon).", "r²SCAN+rVV10 single point of a slab in our DFT code, 2 runs (140 to 248 atoms): 343 to 5,649 s each on 16 vCPUs (Intel Xeon).", "r²SCAN+rVV10 relaxation of a slab in our DFT code (108 atoms): 239 s on 16 vCPUs (Intel Xeon).", "r²SCAN+rVV10 single point of a slab in our DFT code (108 atoms): 83 s on 16 vCPUs (Intel Xeon)."]}